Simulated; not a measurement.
{"material": "I-42m Cu₂ZnGeS₄(001) on 4H SiC(11-20)", "family": "junctions of semiconductors and insulators", "design": {"substrate": "SiC 4H", "film": "Cu2ZnGeS4", "fit": 1}, "method": "One abrupt interface between two stoichiometric slabs in vacuum, at 0 K, with the film strained to the substrate. Indices are on the axes of each space group's standard setting. Each crystal was relaxed beforehand in r²SCAN+rVV10 in VASP. The learned potential PET-MAD ranked its faces and endings, and with D3 chose the arrangement, and but for magnetic metals and some other magnets set the film's thinning and inner displacements and each slab's far face, which DFT holds as they are. r²SCAN+rVV10 in our DFT code (PAW, 480 eV, dipole correction) relaxed up to 6 Å on each side of the interface, and the same atoms of each slab alone, for up to three pairs of endings. The values are those of the pair with the highest work of separation less the cost of its two cuts, which is the potential's less what the bare slabs gain in DFT. Band edges are those of the unstrained bulk crystals in HSE06, plus any spin–orbit shift from r²SCAN in VASP, lined up by the atoms' potentials in each slab's middle, and followed to the interface along any field there.", "check_against_measurements": {"summary": "The valence offsets were compared with published measurements on 103 pairs, whatever face was measured, and the conduction offsets on 40, many of them derived from measured gaps. They were 0.91 and 0.93 eV off (root mean square). Half of the valence offsets were within 0.38 eV, but 19 missed by over 1 eV, and the worst by 3.9 eV. Sorted afterwards, those with a face that is said to be made neutral by a partly filled plane, or with a warning of a field, did no better than predicting no change, and those with a gap of over 6 eV were about 1.2 eV off. The work and the dipole are unchecked. About a fifth of the library was added after this comparison: most of its magnets, ordered alloys and semimetals, every crystal of over 24 atoms, and those with Pr, Nd or a noble gas.", "properties": {"valence offset": {"bar": "missed, with a mean error in a change of 0.92 eV, against a bar of 0.35 and 1.76 for predicting no change", "least_change_taken_as_resolved": "0.95 eV"}, "conduction offset": {"bar": "missed, with a mean error in a change of 0.70 eV, against a bar of 0.35 and 1.42 for predicting no change", "least_change_taken_as_resolved": "0.95 eV"}}}, "warnings": ["Nothing tests how far the two crystals would react in time, or whether this interface could be grown. Other faces, endings or oxygen contents can give very different values."], "caution": "Some of these results are doubtful; see the notes after them.", "substrate": {"formula": "SiC", "space_group": "P6_3mc (4H)", "lattice_lengths_A": [3.074, 3.074, 10.063], "face": "(11-20)", "cells_in_the_ending": 1, "outer_planes_before_relaxing": "Si₄C₄, Si₄C₄ at 1.5 Å", "on_the_relaxed_bare_face": "each element's outermost atom lies at a depth of 0.0 Å for C and 0.2 Å for Si", "hse06_gap_eV": 3.14, "r2scan_rvv10_gap_without_spin_orbit_coupling_eV": 2.57, "spin_orbit_coupling_included": false, "bare_ionisation_energy_eV": 6.57, "bare_electron_affinity_eV": 3.43}, "film": {"formula": "Cu2ZnGeS4", "space_group": "I-42m", "lattice_lengths_A": [5.262, 5.262, 10.58], "face": "(001)", "cells_in_the_ending": 1, "outer_planes_before_relaxing": "Cu, S₂ at 1.3 Å, ZnGe at 2.6 Å (the cut goes through a plane of Cu₂, and leaves it partly filled, with Cu)", "on_the_relaxed_bare_face": "each element's outermost atom lies at a depth of 0.0 Å for Cu, 0.3 Å for S, 1.7 Å for Zn and 1.7 Å for Ge", "note": "The lattice lengths are the unstrained crystal's, and the bare levels the strained film's.", "hse06_gap_eV": 1.66, "r2scan_rvv10_gap_without_spin_orbit_coupling_eV": 0.8, "spin_orbit_coupling_included": true, "bare_ionisation_energy_eV": 5.33, "bare_electron_affinity_eV": 3.67}, "fit": "2 cells of Cu₂ZnGeS₄(001) on 1 of SiC(11-20), with [010] along [1-100], in 53.6 Å² and 176 atoms; the film is strained by +1.2% and −4.4% in the plane and +2.1% along its normal", "values": {"valence_offset_eV": 0.21, "conduction_offset_eV": -1.27, "work_of_separation_J_per_m2": 1.34, "shortest_distance_across_A": 1.98, "interface_dipole_eV": -1.03, "alignment": "straddling (type I), with the lower conduction edge in Cu₂ZnGeS₄ and the higher valence edge in Cu₂ZnGeS₄"}, "standard_errors": {}, "definitions": {"valence_offset_eV": "The film's valence edge less the substrate's.", "conduction_offset_eV": "The film's conduction edge less the substrate's.", "work_of_separation_J_per_m2": "The energy to part the interface into two relaxed slabs, with the film still strained.", "shortest_distance_across_A": "The shortest distance between an atom of the substrate and one of the film.", "interface_dipole_eV": "How far joining raises the film's levels against the substrate's, from where a common vacuum level puts them."}, "search": ["the learned potential PET-MAD, with D3's dispersion, relaxed 32 placings, and has a work of separation of 1.42 J/m² for this one", "SiC ends, before relaxing and in one cell of its face, in Si₄C₄, Si₄C₄ at 1.5 Å", "Cu₂ZnGeS₄ ends, before relaxing and in one cell of its face, in Cu, S₂ at 1.3 Å, ZnGe at 2.6 Å (the cut goes through a plane of Cu₂, and leaves it partly filled, with Cu)"], "other_endings": [], "bonding": "shortest distance across 1.98 Å (Cu–C, the film's atom first); contacts within 1.17 times their covalent radii and 0.7 Å of both atoms' shortest: Cu–C 3.7 per nm² at 1.98–2.01 Å, S–Si 1.9 per nm² at 2.37 Å, Cu–Si 3.7 per nm² at 2.51–2.58 Å", "structure": {"cell_A": [[5.324, 0.0, 0.0], [0.0, 10.063, 0.0], [0.0, 0.0, 57.6]], "symbols": "Si Si Si Si C C C C Si Si Si Si C C C C Si Si Si Si C C C C Si Si Si Si C C C C Si Si Si Si C C C C Si Si Si Si C C C C Si Si Si Si C C C C Si Si Si Si C C C C Si Si Si Si C C C C Si Si Si Si C C C C Si Si Si Si C C C C Si Si Si Si C C C C Cu S S Zn Ge S S Cu Cu S S Zn Ge S S Cu Cu S S Zn Ge S S Cu Cu S S Zn Ge S S Cu Cu S S Zn Ge S S Cu Cu S S Zn Ge S S Cu Cu S S Zn Ge S S Cu Cu S S Zn Ge S S Cu Cu S S Zn Ge S S Cu Cu S S Zn Ge S S Cu", "substrate_atoms": 96, "positions_from_the_learned_potential_A": [[2.85, 0.12, 7.08], [2.47, 5.15, 7.09], [1.08, 2.62, 7.11], [4.24, 7.65, 7.11], [2.64, 1.85, 6.84], [2.68, 6.88, 6.84], [0.9, 4.35, 6.92], [4.42, 9.38, 6.92], [0.02, 10.05, 8.36], [5.3, 5.02, 8.36], [3.54, 2.51, 8.33], [1.78, 7.54, 8.33], [5.3, 1.87, 8.38], [0.02, 6.9, 8.38], [3.55, 4.39, 8.38], [1.77, 9.42, 8.38], [2.67, 10.06, 9.94], [2.65, 5.03, 9.94], [0.88, 2.52, 9.95], [4.44, 7.55, 9.95], [2.66, 1.89, 9.92], [2.66, 6.92, 9.92], [0.87, 4.41, 9.93], [4.45, 9.44, 9.93], [0.0, 10.06, 11.47], [5.32, 5.03, 11.47], [3.55, 2.51, 11.46], [1.78, 7.54, 11.46], [5.32, 1.88, 11.47], [0.0, 6.91, 11.47], [3.55, 4.41, 11.46], [1.78, 9.44, 11.46], [2.66, 10.06, 13.0], [2.66, 5.03, 13.0], [0.89, 2.52, 13.0], [4.44, 7.55, 13.0], [2.66, 1.88, 13.0], [2.66, 6.92, 13.0], [0.89, 4.41, 13.0], [4.44, 9.44, 13.0], [0.0, 10.06, 14.54], [0.0, 5.03, 14.54], [3.55, 2.52, 14.54], [1.77, 7.55, 14.54], [0.0, 1.88, 14.54], [0.0, 6.92, 14.54], [3.55, 4.41, 14.54], [1.77, 9.44, 14.54], [2.66, 10.06, 16.08], [2.66, 5.03, 16.08], [0.89, 2.52, 16.08], [4.44, 7.55, 16.08], [2.66, 1.88, 16.08], [2.66, 6.92, 16.08], [0.89, 4.41, 16.08], [4.44, 9.44, 16.08], [0.0, 10.06, 17.61], [0.0, 5.03, 17.61], [3.55, 2.52, 17.61], [1.77, 7.55, 17.61], [0.0, 1.88, 17.61], [0.0, 6.92, 17.61], [3.55, 4.41, 17.61], [1.77, 9.44, 17.61], [2.67, 10.06, 19.15], [2.66, 5.03, 19.14], [0.89, 2.51, 19.15], [4.44, 7.55, 19.16], [2.66, 1.88, 19.15], [2.66, 6.92, 19.15], [0.89, 4.41, 19.14], [4.44, 9.44, 19.16], [0.02, 10.05, 20.72], [5.31, 5.04, 20.65], [3.55, 2.52, 20.67], [1.78, 7.56, 20.69], [5.32, 1.87, 20.67], [0.0, 6.93, 20.69], [3.54, 4.41, 20.66], [1.8, 9.44, 20.69], [2.69, 10.03, 22.27], [2.66, 5.03, 22.22], [0.88, 2.5, 22.21], [4.46, 7.55, 22.27], [2.64, 1.85, 22.23], [2.68, 6.91, 22.25], [0.91, 4.37, 22.16], [4.47, 9.45, 22.31], [0.17, 0.1, 23.77], [5.23, 5.02, 23.57], [3.66, 2.59, 23.59], [1.66, 7.64, 23.65], [0.01, 1.93, 23.75], [0.03, 6.83, 23.75], [3.55, 4.36, 23.66], [1.77, 9.39, 23.68], [1.23, 3.4, 50.76], [5.13, 1.91, 50.44], [2.67, 9.92, 50.44], [3.9, 3.4, 49.09], [1.24, 0.88, 49.04], [5.28, 9.7, 47.67], [2.52, 2.12, 47.67], [3.9, 0.88, 46.37], [1.24, 3.39, 46.32], [2.6, 9.65, 45.01], [5.18, 2.18, 45.01], [1.23, 0.88, 43.64], [3.89, 3.4, 43.64], [2.61, 2.17, 42.27], [5.19, 9.65, 42.27], [1.23, 3.39, 40.94], [3.9, 0.88, 40.93], [5.26, 2.11, 39.6], [2.52, 9.72, 39.61], [3.89, 3.4, 38.23], [1.23, 0.88, 38.24], [5.27, 9.72, 36.87], [2.53, 2.1, 36.87], [3.89, 0.88, 35.54], [1.24, 3.39, 35.53], [2.6, 9.65, 34.2], [5.18, 2.18, 34.2], [1.23, 0.88, 32.83], [3.89, 3.4, 32.83], [2.61, 2.17, 31.46], [5.19, 9.65, 31.46], [1.18, 3.34, 30.14], [3.9, 0.88, 30.1], [5.31, 2.05, 28.73], [2.51, 9.75, 28.75], [3.85, 3.32, 27.46], [1.23, 0.83, 27.26], [5.01, 9.83, 26.02], [2.55, 2.15, 25.94], [4.0, 6.66, 25.13], [1.23, 8.43, 50.76], [5.13, 6.94, 50.44], [2.67, 4.89, 50.44], [3.9, 8.43, 49.09], [1.24, 5.91, 49.04], [5.28, 4.67, 47.67], [2.52, 7.16, 47.67], [3.9, 5.91, 46.37], [1.24, 8.42, 46.32], [2.6, 4.62, 45.01], [5.18, 7.21, 45.01], [1.23, 5.92, 43.64], [3.89, 8.43, 43.64], [2.61, 7.2, 42.27], [5.19, 4.62, 42.27], [1.23, 8.43, 40.94], [3.9, 5.91, 40.93], [5.26, 7.14, 39.6], [2.52, 4.69, 39.61], [3.89, 8.43, 38.23], [1.23, 5.91, 38.24], [5.27, 4.69, 36.87], [2.53, 7.13, 36.87], [3.89, 5.91, 35.54], [1.24, 8.42, 35.53], [2.6, 4.62, 34.2], [5.18, 7.21, 34.2], [1.23, 5.92, 32.83], [3.89, 8.43, 32.83], [2.61, 7.2, 31.46], [5.19, 4.62, 31.46], [1.28, 8.48, 30.14], [3.92, 5.92, 30.15], [5.26, 7.18, 28.85], [2.56, 4.65, 28.88], [3.88, 8.4, 27.44], [1.27, 5.91, 27.59], [5.2, 4.8, 26.28], [2.26, 7.32, 26.16], [0.8, 3.23, 25.02]], "relaxed_positions_A": [[2.85, 0.12, 7.08], [2.47, 5.15, 7.09], [1.08, 2.62, 7.11], [4.24, 7.65, 7.11], [2.64, 1.85, 6.84], [2.68, 6.88, 6.84], [0.9, 4.35, 6.92], [4.42, 9.38, 6.92], [0.02, 10.05, 8.36], [5.3, 5.02, 8.36], [3.54, 2.51, 8.33], [1.78, 7.54, 8.33], [5.3, 1.87, 8.38], [0.02, 6.9, 8.38], [3.55, 4.39, 8.38], [1.77, 9.42, 8.38], [2.67, 10.06, 9.94], [2.65, 5.03, 9.94], [0.88, 2.52, 9.95], [4.44, 7.55, 9.95], [2.66, 1.89, 9.92], [2.66, 6.92, 9.92], [0.87, 4.41, 9.93], [4.45, 9.44, 9.93], [0.0, 10.06, 11.47], [5.32, 5.03, 11.47], [3.55, 2.51, 11.46], [1.78, 7.54, 11.46], [5.32, 1.88, 11.47], [0.0, 6.91, 11.47], [3.55, 4.41, 11.46], [1.78, 9.44, 11.46], [2.66, 10.06, 13.0], [2.66, 5.03, 13.0], [0.89, 2.52, 13.0], [4.44, 7.55, 13.0], [2.66, 1.88, 13.0], [2.66, 6.92, 13.0], [0.89, 4.41, 13.0], [4.44, 9.44, 13.0], [0.0, 10.06, 14.54], [0.0, 5.03, 14.54], [3.55, 2.52, 14.54], [1.77, 7.55, 14.54], [0.0, 1.88, 14.54], [0.0, 6.92, 14.54], [3.55, 4.41, 14.54], [1.77, 9.44, 14.54], [2.66, 10.06, 16.08], [2.66, 5.03, 16.08], [0.89, 2.52, 16.08], [4.44, 7.55, 16.08], [2.66, 1.88, 16.08], [2.66, 6.92, 16.08], [0.89, 4.41, 16.08], [4.44, 9.44, 16.08], [0.0, 10.06, 17.61], [0.0, 5.03, 17.61], [3.55, 2.52, 17.61], [1.77, 7.55, 17.61], [0.0, 1.88, 17.61], [0.0, 6.92, 17.61], [3.55, 4.41, 17.61], [1.77, 9.44, 17.61], [2.67, 10.06, 19.15], [2.66, 5.03, 19.14], [0.89, 2.51, 19.15], [4.44, 7.55, 19.16], [2.66, 1.88, 19.15], [2.66, 6.92, 19.15], [0.89, 4.41, 19.14], [4.44, 9.44, 19.17], [0.02, 10.05, 20.72], [5.31, 5.04, 20.65], [3.55, 2.52, 20.67], [1.78, 7.56, 20.69], [5.32, 1.87, 20.68], [-0.0, 6.93, 20.7], [3.54, 4.41, 20.66], [1.8, 9.44, 20.69], [2.69, 10.03, 22.28], [2.65, 5.03, 22.22], [0.89, 2.51, 22.21], [4.45, 7.54, 22.29], [2.65, 1.86, 22.23], [2.67, 6.91, 22.25], [0.91, 4.38, 22.17], [4.47, 9.44, 22.33], [0.17, 0.09, 23.78], [5.23, 5.01, 23.59], [3.66, 2.6, 23.57], [1.66, 7.63, 23.66], [0.01, 1.93, 23.76], [0.03, 6.81, 23.77], [3.54, 4.37, 23.67], [1.78, 9.39, 23.71], [1.23, 3.39, 50.82], [5.13, 1.9, 50.5], [2.67, 9.91, 50.5], [3.89, 3.39, 49.15], [1.23, 0.87, 49.1], [5.27, 9.69, 47.73], [2.52, 2.11, 47.73], [3.89, 0.86, 46.43], [1.23, 3.38, 46.39], [2.6, 9.64, 45.07], [5.18, 2.16, 45.07], [1.23, 0.87, 43.7], [3.89, 3.39, 43.7], [2.6, 2.16, 42.33], [5.18, 9.63, 42.34], [1.23, 3.38, 41.0], [3.89, 0.87, 41.0], [5.26, 2.09, 39.67], [2.52, 9.71, 39.67], [3.89, 3.39, 38.3], [1.23, 0.87, 38.3], [5.26, 9.71, 36.93], [2.52, 2.09, 36.93], [3.89, 0.87, 35.6], [1.23, 3.38, 35.59], [2.6, 9.64, 34.26], [5.18, 2.16, 34.27], [1.23, 0.87, 32.89], [3.89, 3.39, 32.9], [2.6, 2.16, 31.53], [5.18, 9.63, 31.53], [1.2, 3.35, 30.2], [3.88, 0.86, 30.16], [5.31, 2.03, 28.82], [2.51, 9.7, 28.82], [3.85, 3.28, 27.54], [1.23, 0.81, 27.36], [5.01, 9.85, 26.08], [2.55, 2.11, 26.05], [4.04, 6.59, 25.24], [1.23, 8.42, 50.82], [5.13, 6.93, 50.5], [2.67, 4.87, 50.5], [3.89, 8.42, 49.15], [1.23, 5.9, 49.1], [5.27, 4.66, 47.73], [2.52, 7.14, 47.73], [3.89, 5.9, 46.43], [1.23, 8.41, 46.39], [2.6, 4.61, 45.07], [5.18, 7.2, 45.07], [1.23, 5.9, 43.7], [3.89, 8.42, 43.7], [2.6, 7.19, 42.33], [5.18, 4.6, 42.34], [1.23, 8.41, 41.0], [3.89, 5.9, 41.0], [5.26, 7.12, 39.67], [2.52, 4.68, 39.67], [3.89, 8.42, 38.3], [1.23, 5.9, 38.3], [5.26, 4.68, 36.93], [2.52, 7.12, 36.93], [3.89, 5.9, 35.6], [1.23, 8.41, 35.59], [2.6, 4.61, 34.26], [5.18, 7.2, 34.27], [1.23, 5.9, 32.89], [3.89, 8.42, 32.9], [2.6, 7.19, 31.53], [5.18, 4.6, 31.53], [1.26, 8.45, 30.21], [3.91, 5.91, 30.21], [5.24, 7.16, 28.9], [2.56, 4.64, 28.93], [3.89, 8.38, 27.45], [1.27, 5.91, 27.62], [5.21, 4.76, 26.31], [2.26, 7.31, 26.17], [0.83, 3.21, 25.07]], "largest_force_eV_per_A": 0.026}, "notes_on_the_results": {"known_limit": "Our DFT code often warns that a k-mesh, which is shifted off Γ, lacks the crystal's symmetry. For 107 bulk crystals with that warning, the HSE06 gaps were within 0.1 eV of VASP's. Its effect on the slabs is untested. ", "warnings": ["Cu₂ZnGeS₄'s bare levels, and so the dipole, are those of its partly filled plane, and may be far from a real surface's. So may the line-up, where the crystals hardly bond.", "The joined cell has rearranged, moving an atom of Cu in Cu₂ZnGeS₄ by 3.1 Å, and another search could end elsewhere."]}, "run_times": ["structure search with the learned potential PET-MAD and D3 (176 atoms): 540 s on 16 vCPUs (Intel Xeon).", "r²SCAN+rVV10 potentials and edges of a bulk crystal in our DFT code, 2 runs (8 atoms): 7 to 9 s each on 16 vCPUs (AMD EPYC).", "HSE06 band edges of a bulk crystal in our DFT code, 2 runs (8 atoms): 6 to 18 s each on 16 vCPUs (AMD EPYC).", "r²SCAN+rVV10 relaxation of a slab in our DFT code, 3 runs (80 to 176 atoms): 60 to 1,078 s each on 16 vCPUs (AMD EPYC, Intel Xeon).", "r²SCAN+rVV10 single point of a slab in our DFT code, 3 runs (80 to 176 atoms): 26 to 223 s each on 16 vCPUs (AMD EPYC)."]}